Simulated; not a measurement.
{"title": "Ordered monolayers of R–SO₃H (R = 1H,1H,2H,2H-perfluorodecyl) on bare AlN(10-10)", "method": "Plane-wave PAW DFT in VASP 6.6.1, at 0 K with no vibrations. rev-vdW-DF2 relaxed the structures, and r²SCAN+rVV10, optB88-vdW and BEEF-vdW are single points on those. The three vdW-DFs use VASP's recommended PAW datasets at 500 eV, and r²SCAN+rVV10 harder ones at 600 eV. The single points have real-space projectors, a dipole correction and on a metal a finer mesh of k-points than the relaxations. Smearing is Gaussian, of 0.15 eV on a metal and otherwise 0.03, and energies are extrapolated to none. At each density, rigid molecules with extended chains were packed from random starts, the learned potential PET-MAD-S with D3 relaxed and varied the best of those, and DFT relaxed the lowest few. The free molecule is the lowest of up to four conformers, with its chain extended. A second search on the potential began from the lowest arrangements of the heads and their protons that it had found with ethyl tails. Where a layer seemed to lie too high it had a further start, which was built from a like layer with another tail or on a like face, or came from a longer search on the potential.", "known_errors": "This kind of calculation missed our marks against measured monolayers, each of which was compared at its measured density, or else at the one with the lowest energy per molecule. For 33 layers the change of work function was off by 0.5 to 0.6 eV (69 to 87%, by the functional), mostly too negative, which is about as poor as guessing one value. Only 8 of those were measured from a clean face, and there rev-vdW-DF2 was off by 0.4 eV (56%). The tilts of 22 were off by 23° (109%), mostly too large. The thicknesses of 13 were off by 18%, and the densities of 18 by 19%, both mostly too small. The energies are unchecked. A second, harder search of 55 random layers found a packing over 0.1 eV lower for 3 of them, by up to 0.3 eV (16%). It moved their changes of work function, which depend strongly on the packing, by about 0.14 eV (12%) on average, and by up to 1.6 eV. Finer k-points moved 16 layers' energies by at most 0.02 eV (0.3% on average). The layer is a perfect crystal with at most three molecules in its cell, on a flat face. So small a cell can space the heads unevenly, which overstates a layer's crowding. A real layer has disordered chains, domains and pinholes, and may rebuild the face, as thiolates do on Cu, Ag and Au by binding adatoms. The search started from the stated form of the head, with acidic protons free to move, so another form may be lower. No barrier to forming the layer, or to its falling apart, was calculated. The energies leave out the entropy that a gas loses on binding, and any solvent, so they don't by themselves say which density forms. ", "face": {"name": "bare AlN(10-10)", "made": "The slab was cut from the bulk crystal, with 4 bilayers and a bare, relaxed back. The lowest 2 are held. It keeps the lattice constants of r²SCAN+rVV10, and was relaxed again in each layer's own cell."}, "molecule": {"formula": "C₁₀H₅F₁₇O₃S", "smiles": "OS(=O)(=O)CCC(F)(F)C(F)(F)C(F)(F)C(F)(F)C(F)(F)C(F)(F)C(F)(F)C(F)(F)F", "R": "1H,1H,2H,2H-perfluorodecyl"}, "equation": "R–SO₃H → RSO₃* + H*", "notation": "* marks what is on the face, and a negative energy is downhill from the clean face and the gas. The H* is on one of the face's anions. A tilt is from the face's normal, and the thickness runs from the clean face's highest atom to each molecule's highest, both other than H, and is averaged over the cell's molecules. The change of work function is that of the vacuum level over the face, against that under the slab. It leaves out band bending.", "layers": [{"molecules_per_nm²": 3.24, "area_per_molecule_Å²": 30.9, "molecules_in_the_cell": 1, "k_points": "3×3", "energy_of_the_equation_per_molecule_eV": {"rev-vdW-DF2": -5.6, "r²SCAN+rVV10": -6.08, "optB88-vdW": -6.26, "BEEF-vdW": -5.65}, "energy_per_area_in_rev-vdW-DF2_eV_per_nm²": -18.1, "change_of_work_function_eV": {"rev-vdW-DF2": 0.05, "r²SCAN+rVV10": 0.09, "optB88-vdW": 0.05, "BEEF-vdW": 0.16}, "tilt_of_each_tail_degrees": [37], "thickness_Å": 14.2, "gauche_bonds_within_the_cell's_tails": 0, "each_molecule's_bonds_to_the_face_Å": ["O–Al 1.87, O–Al 1.91"], "packings_relaxed_with_the_potential": 238, "DFT's_other_packings_above_it_eV_per_molecule": [0.03, 0.21]}, {"molecules_per_nm²": 2.59, "area_per_molecule_Å²": 38.6, "molecules_in_the_cell": 2, "k_points": "2×3", "energy_of_the_equation_per_molecule_eV": {"rev-vdW-DF2": -5.54, "r²SCAN+rVV10": -6.03, "optB88-vdW": -6.17, "BEEF-vdW": -5.44}, "energy_per_area_in_rev-vdW-DF2_eV_per_nm²": -14.4, "change_of_work_function_eV": {"rev-vdW-DF2": 0.23, "r²SCAN+rVV10": 0.28, "optB88-vdW": 0.23, "BEEF-vdW": 0.32}, "tilt_of_each_tail_degrees": [48, 47], "thickness_Å": 11.7, "gauche_bonds_within_the_cell's_tails": 2, "each_molecule's_bonds_to_the_face_Å": ["O–Al 1.84, O–Al 1.92", "O–Al 1.86, O–Al 1.87"], "packings_relaxed_with_the_potential": 480, "DFT's_other_packings_above_it_eV_per_molecule": [0.02, 0.13]}, {"molecules_per_nm²": 2.16, "area_per_molecule_Å²": 46.3, "molecules_in_the_cell": 1, "k_points": "2×3", "energy_of_the_equation_per_molecule_eV": {"rev-vdW-DF2": -5.67, "r²SCAN+rVV10": -6.19, "optB88-vdW": -6.29, "BEEF-vdW": -5.5}, "energy_per_area_in_rev-vdW-DF2_eV_per_nm²": -12.2, "change_of_work_function_eV": {"rev-vdW-DF2": 0.21, "r²SCAN+rVV10": 0.25, "optB88-vdW": 0.21, "BEEF-vdW": 0.28}, "tilt_of_each_tail_degrees": [56], "thickness_Å": 10.2, "gauche_bonds_within_the_cell's_tails": 0, "each_molecule's_bonds_to_the_face_Å": ["O–Al 1.85, O–Al 1.87"], "packings_relaxed_with_the_potential": 239, "DFT's_other_packings_above_it_eV_per_molecule": [0.12, 0.13, 0.22]}], "between_the_densities": {"molecules_per_nm²_with_the_lowest_energy_per_molecule": {"rev-vdW-DF2": 2.16, "r²SCAN+rVV10": 2.16, "optB88-vdW": 2.16, "BEEF-vdW": 3.24}, "one_density_is_within_0.05_eV_of_the_lowest_in_every_method": false, "energy_of_each_added_molecule_eV": {"from 2.16 to 2.59 per nm²": {"rev-vdW-DF2": -4.9, "r²SCAN+rVV10": -5.2, "optB88-vdW": -5.6, "BEEF-vdW": -5.1}, "from 2.59 to 3.24 per nm²": {"rev-vdW-DF2": -5.8, "r²SCAN+rVV10": -6.3, "optB88-vdW": -6.6, "BEEF-vdW": -6.5}}, "note": "An added molecule's energy is a small difference between two layers, which magnifies their errors several times."}, "structure_of_one_layer": {"molecules_per_nm²": 3.24, "cell_Å": [[-5.08, 2.924, 0.0], [-0.395, -5.849, 0.0], [0.0, 0.0, 42.0]], "atoms_Å": ["Al -4.17 -2.07 1.20 held", "N -4.99 -0.53 1.00 held", "Al -3.90 0.72 1.76 held", "N -4.79 2.39 1.84 held", "Al -2.75 -1.44 3.68 held", "N -3.64 0.22 3.64 held", "Al -2.94 -4.38 4.51 held", "N -3.83 -2.71 4.53 held", "Al -1.38 -0.72 6.34", "N -2.27 0.96 6.33", "Al -1.57 -3.65 7.24", "N -2.45 -1.97 7.23", "Al -5.05 2.95 9.07", "N -1.30 -4.17 9.10", "Al -0.16 -2.94 9.89", "N -1.08 -1.29 9.88", "Al -1.43 -0.61 1.20 held", "N -2.26 0.93 1.00 held", "Al -1.56 -3.67 1.76 held", "N -2.45 -2.00 1.84 held", "Al -0.40 -5.83 3.68 held", "N -1.29 -4.17 3.64 held", "Al -0.20 -2.92 4.51 held", "N -1.09 -1.24 4.53 held", "Al -4.11 -2.19 6.35", "N -5.01 -0.51 6.34", "Al -3.92 0.75 7.22", "N -4.83 2.42 7.24", "Al -2.78 -1.48 9.05", "N -3.62 0.22 9.02", "Al -3.01 -4.28 9.87", "N -3.84 -2.69 9.90", "O -3.00 -1.07 13.08", "S -3.53 0.11 12.47", "O -2.51 0.83 11.63", "O -4.80 -0.12 11.70", "C -4.01 1.29 13.73", "C -5.18 0.72 14.54", "C -5.50 1.60 15.73", "F -4.40 1.71 16.55", "F -5.82 2.89 15.32", "C -6.70 1.04 16.57", "F -7.82 1.14 15.79", "F -6.46 -0.29 16.79", "C -6.96 1.74 17.95", "F -5.89 1.50 18.76", "F -7.07 3.08 17.73", "C -8.27 1.23 18.67", "F -8.20 -0.13 18.78", "F -9.34 1.56 17.89", "C -8.50 1.84 20.10", "F -8.57 3.20 19.98", "F -7.44 1.52 20.89", "C -9.81 1.33 20.80", "F -10.89 1.64 20.01", "F -9.74 -0.02 20.94", "C -10.07 1.95 22.22", "F -10.20 3.30 22.11", "F -9.01 1.67 23.04", "C -11.36 1.42 22.94", "F -12.46 1.63 22.20", "F -11.25 0.10 23.21", "F -11.49 2.09 24.11", "H -3.11 1.45 14.34", "H -4.26 2.23 13.19", "H -6.09 0.65 13.91", "H -4.93 -0.28 14.92", "H -1.24 -1.00 10.86"]}, "run_times": ["rev-vdW-DF2 relaxation of a molecule in VASP, with the learned potential PET-MAD-S choosing the steps, 3 runs (36 atoms): 554 to 1,291 s each on 32 vCPUs (AMD EPYC).", "single points of a molecule in VASP, in rev-vdW-DF2, optB88-vdW, BEEF-vdW (36 atoms): 1,272 s on 32 vCPUs (AMD EPYC).", "single points of a molecule in VASP, in r²SCAN+rVV10 (36 atoms): 409 s on 32 vCPUs (Intel Xeon).", "search over packings with the learned potential PET-MAD-S and D3, 12 runs (44 to 84 atoms): 150 to 645 s each on 16 vCPUs (AMD EPYC, Intel Xeon).", "rev-vdW-DF2 relaxation in VASP, with the learned potential PET-MAD-S choosing the steps, 13 runs (68 to 152 atoms): 267 to 2,465 s each on 32 vCPUs (AMD EPYC, Intel Xeon).", "rev-vdW-DF2 relaxation in VASP, with the learned potential PET-MAD-S choosing the steps, 5 runs (32 to 48 atoms): 225 to 479 s each on 16 vCPUs (AMD EPYC, Intel Xeon).", "single points in VASP, in rev-vdW-DF2, optB88-vdW, BEEF-vdW, 4 runs (68 to 152 atoms): 242 to 972 s each on 32 vCPUs (AMD EPYC, Intel Xeon).", "single points in VASP, in r²SCAN+rVV10, 6 runs (32 to 152 atoms): 361 to 1,955 s each on 32 vCPUs (AMD EPYC).", "single points in VASP, in rev-vdW-DF2, with spin, 3 runs (68 to 152 atoms): 221 to 1,039 s each on 32 vCPUs (Intel Xeon).", "single points in VASP, in rev-vdW-DF2, optB88-vdW, BEEF-vdW, 2 runs (32 to 48 atoms): 265 to 610 s each on 16 vCPUs (AMD EPYC).", "search over packings with the learned potential PET-MAD-S and D3, 6 runs (104 to 152 atoms): 885 to 1,844 s each on 32 vCPUs (AMD EPYC, Intel Xeon)."]}